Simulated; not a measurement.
{"material": "Fm-3m Mg₂Si(110) on R-3m CaCN₂(01-12)", "family": "junctions of semiconductors and insulators", "design": {"substrate": "CaCN2", "film": "Mg2Si", "fit": 1}, "method": "One abrupt interface between two stoichiometric slabs in vacuum, at 0 K, with the film strained to the substrate. Indices are on the axes of each space group's standard setting. Each crystal was relaxed beforehand in r²SCAN+rVV10 in VASP. The learned potential PET-MAD ranked its faces and endings, and with D3 chose the arrangement, and but for magnetic metals and some other magnets set the film's thinning and inner displacements and each slab's far face, which DFT holds as they are. r²SCAN+rVV10 in our DFT code (PAW, 480 eV, dipole correction) relaxed up to 6 Å on each side of the interface, and the same atoms of each slab alone, for up to three pairs of endings. The values are those of the pair with the highest work of separation less the cost of its two cuts, which is the potential's less what the bare slabs gain in DFT. Band edges are those of the unstrained bulk crystals in HSE06, plus any spin–orbit shift from r²SCAN in VASP, lined up by the atoms' potentials in each slab's middle, and followed to the interface along any field there.", "check_against_measurements": {"summary": "The valence offsets were compared with published measurements on 103 pairs, whatever face was measured, and the conduction offsets on 40, many of them derived from measured gaps. They were 0.91 and 0.93 eV off (root mean square). Half of the valence offsets were within 0.38 eV, but 19 missed by over 1 eV, and the worst by 3.9 eV. Sorted afterwards, those with a face that is said to be made neutral by a partly filled plane, or with a warning of a field, did no better than predicting no change, and those with a gap of over 6 eV were about 1.2 eV off. The work and the dipole are unchecked. About a fifth of the library was added after this comparison: most of its magnets, ordered alloys and semimetals, every crystal of over 24 atoms, and those with Pr, Nd or a noble gas.", "properties": {"valence offset": {"bar": "missed, with a mean error in a change of 0.92 eV, against a bar of 0.35 and 1.76 for predicting no change", "least_change_taken_as_resolved": "0.95 eV"}, "conduction offset": {"bar": "missed, with a mean error in a change of 0.70 eV, against a bar of 0.35 and 1.42 for predicting no change", "least_change_taken_as_resolved": "0.95 eV"}}}, "known_limit": "Our DFT code often warns that a k-mesh, which is shifted off Γ, lacks the crystal's symmetry. For 107 bulk crystals with that warning, the HSE06 gaps were within 0.1 eV of VASP's. Its effect on the slabs is untested.", "warnings": ["Nothing tests how far the two crystals would react in time, or whether this interface could be grown. Other faces, endings or oxygen contents can give very different values."], "caution": "Some of these results are doubtful; see the notes after them.", "substrate": {"formula": "CaCN2", "space_group": "R-3m", "lattice_lengths_A": [3.667, 3.667, 14.834], "face": "(01-12)", "cells_in_the_ending": 1, "outer_planes_before_relaxing": "N, CaC at 0.5 Å, N at 1.0 Å, N at 2.9 Å", "on_the_relaxed_bare_face": "each element's outermost atom lies at a depth of 0.0 Å for N, 0.4 Å for C and 0.4 Å for Ca", "hse06_gap_eV": 4.85, "r2scan_rvv10_gap_without_spin_orbit_coupling_eV": 3.92, "spin_orbit_coupling_included": false, "bare_ionisation_energy_eV": 5.4, "bare_electron_affinity_eV": 0.55}, "film": {"formula": "Mg2Si", "space_group": "Fm-3m", "lattice_lengths_A": [6.322, 6.322, 6.322], "face": "(110)", "cells_in_the_ending": 1, "outer_planes_before_relaxing": "Mg₂Si, Mg₂Si at 2.2 Å", "on_the_relaxed_bare_face": "each element's outermost atom lies at a depth of 0.0 Å for Si and 0.1 Å for Mg", "note": "The lattice lengths are the unstrained crystal's, and the bare levels the strained film's.", "hse06_gap_eV": 0.54, "r2scan_rvv10_gap_without_spin_orbit_coupling_eV": 0.4, "spin_orbit_coupling_included": false, "bare_ionisation_energy_eV": 4.31, "bare_electron_affinity_eV": 3.77}, "fit": "2 cells of Mg₂Si(110) on 3 of CaCN₂(01-12), with [001] along [20-2-1], in 59.2 Å² and 144 atoms; the film is strained by +4.2% and +0.5% in the plane and −0.9% along its normal", "values": {"valence_offset_eV": 2.53, "conduction_offset_eV": -1.79, "work_of_separation_J_per_m2": 0.74, "shortest_distance_across_A": 2.18, "interface_dipole_eV": 1.43, "alignment": "straddling (type I), with the lower conduction edge in Mg₂Si and the higher valence edge in Mg₂Si"}, "standard_errors": {}, "definitions": {"valence_offset_eV": "The film's valence edge less the substrate's.", "conduction_offset_eV": "The film's conduction edge less the substrate's.", "work_of_separation_J_per_m2": "The energy to part the interface into two relaxed slabs, with the film still strained.", "shortest_distance_across_A": "The shortest distance between an atom of the substrate and one of the film.", "interface_dipole_eV": "How far joining raises the film's levels against the substrate's, from where a common vacuum level puts them."}, "search": ["the learned potential PET-MAD, with D3's dispersion, relaxed 32 placings, and has a work of separation of 0.93 J/m² for this one", "CaCN₂ ends, before relaxing and in one cell of its face, in N, CaC at 0.5 Å, N at 1.0 Å, N at 2.9 Å", "Mg₂Si ends, before relaxing and in one cell of its face, in Mg₂Si, Mg₂Si at 2.2 Å"], "other_endings": [], "bonding": "shortest distance across 2.18 Å (Mg–N, the film's atom first); contacts within 1.17 times their covalent radii and 0.7 Å of both atoms' shortest: Mg–N 5.1 per nm² at 2.18–2.22 Å, Si–Ca 1.7 per nm² at 3.26 Å, Mg–Ca 1.7 per nm² at 3.49 Å", "structure": {"cell_A": [[3.667, 5.379, 0.0], [-7.334, 5.379, 0.0], [0.0, 0.0, 53.76]], "symbols": "N Ca C N N Ca C N N Ca C N N Ca C N N Ca C N N Ca C N N Ca C N N Ca C N N Ca C N N Ca C N N Ca C N N Ca C N N Ca C N N Ca C N N Ca C N N Ca C N N Ca C N N Ca C N N Ca C N N Ca C N N Ca C N Mg Mg Si Mg Mg Si Mg Mg Si Mg Mg Si Mg Mg Si Mg Mg Si Mg Mg Si Mg Mg Si Mg Mg Si Mg Mg Si Mg Mg Si Mg Mg Si Mg Mg Si Mg Mg Si Mg Mg Si Mg Mg Si Mg Mg Si Mg Mg Si Mg Mg Si Mg Mg Si", "substrate_atoms": 84, "positions_from_the_learned_potential_A": [[-1.83, 7.06, 6.58], [-3.66, 8.53, 7.02], [-1.83, 5.9, 6.94], [-5.5, 4.72, 7.33], [-3.67, 8.34, 9.42], [-5.5, 4.52, 9.84], [-3.67, 7.21, 9.88], [0.0, 6.07, 10.34], [-5.5, 4.2, 12.3], [-3.67, 5.76, 12.79], [-1.83, 8.45, 12.79], [-1.83, 7.32, 13.27], [-3.67, 5.45, 15.22], [-1.83, 7.01, 15.71], [-3.67, 9.7, 15.71], [-3.67, 3.19, 16.19], [-1.83, 6.7, 18.14], [-3.67, 8.26, 18.62], [-1.83, 5.57, 18.62], [-5.5, 4.44, 19.11], [-3.71, 7.95, 21.08], [-5.52, 4.07, 21.52], [-3.75, 6.82, 21.56], [0.04, 5.75, 21.96], [-5.47, 4.39, 25.14], [-3.53, 5.92, 24.41], [-1.78, 8.69, 24.52], [-1.76, 7.67, 23.86], [-5.5, 7.06, 6.58], [0.0, 3.15, 7.02], [-5.5, 5.9, 6.94], [1.84, 4.72, 7.33], [-0.0, 2.97, 9.42], [1.84, 4.52, 9.84], [0.0, 1.83, 9.88], [-3.67, 6.07, 10.34], [1.83, 4.2, 12.3], [0.0, 0.38, 12.79], [1.83, 3.07, 12.79], [-5.5, 7.32, 13.27], [0.0, 0.07, 15.22], [-5.5, 7.01, 15.71], [-0.0, 4.32, 15.71], [-3.67, 8.57, 16.19], [-5.5, 6.7, 18.14], [0.0, 2.88, 18.62], [-5.5, 5.57, 18.62], [1.83, 4.44, 19.11], [-0.0, 2.59, 21.17], [1.85, 4.2, 21.53], [0.04, 1.47, 21.68], [-3.77, 5.69, 22.05], [1.77, 4.09, 24.02], [-0.08, 0.39, 24.63], [1.85, 3.02, 24.6], [-5.38, 7.3, 25.15], [-1.83, 1.68, 6.58], [-3.66, 3.15, 7.02], [1.84, 5.9, 6.94], [-1.83, 4.72, 7.33], [-3.67, 2.97, 9.42], [-1.83, 4.52, 9.84], [0.0, 7.21, 9.88], [0.0, 0.7, 10.34], [-1.83, 4.2, 12.3], [0.0, 5.76, 12.79], [-1.83, 3.07, 12.79], [-1.83, 1.94, 13.27], [0.0, 5.45, 15.22], [-1.83, 1.63, 15.71], [-3.67, 4.32, 15.71], [-0.0, 3.19, 16.19], [1.83, 6.7, 18.14], [-3.67, 2.88, 18.62], [1.83, 5.57, 18.62], [-1.83, 4.44, 19.11], [0.05, 8.03, 21.06], [-1.82, 4.22, 21.5], [0.04, 6.89, 21.5], [0.07, 0.35, 22.2], [-1.82, 4.22, 24.11], [-0.04, 5.87, 24.34], [-1.86, 3.13, 24.64], [-1.9, 2.01, 25.17], [-2.59, 5.54, 47.07], [-4.28, 3.15, 47.07], [-5.27, 5.69, 47.18], [-2.51, 9.74, 44.98], [-4.36, 7.02, 44.98], [-1.6, 7.04, 45.02], [-2.51, 5.69, 42.76], [-0.68, 8.39, 42.76], [-5.27, 5.69, 42.76], [-2.51, 9.72, 40.54], [-4.35, 7.04, 40.54], [-1.6, 7.04, 40.54], [-2.51, 5.69, 38.33], [-0.68, 8.39, 38.32], [-5.27, 5.69, 38.33], [-2.51, 9.72, 36.11], [-4.35, 7.04, 36.11], [-1.6, 7.04, 36.11], [-2.51, 5.69, 33.89], [-0.68, 8.39, 33.89], [-5.27, 5.69, 33.89], [-2.51, 9.71, 31.64], [-4.34, 7.03, 31.67], [-1.6, 7.04, 31.72], [-2.61, 5.67, 29.44], [-0.71, 8.24, 29.41], [-5.29, 5.68, 29.37], [-2.39, 9.48, 27.16], [-4.6, 7.32, 27.15], [-1.67, 6.86, 27.24], [1.07, 2.85, 47.07], [-0.61, 0.46, 47.07], [-1.6, 3.0, 47.18], [1.16, 7.05, 44.98], [-0.69, 4.33, 44.98], [2.07, 4.35, 45.02], [1.15, 3.0, 42.76], [2.98, 5.7, 42.76], [-1.6, 3.0, 42.76], [1.15, 7.03, 40.54], [-0.68, 4.35, 40.54], [2.07, 4.35, 40.54], [1.15, 3.0, 38.33], [2.98, 5.7, 38.32], [-1.6, 3.0, 38.33], [1.15, 7.03, 36.11], [-0.68, 4.35, 36.11], [2.07, 4.35, 36.11], [1.15, 3.0, 33.89], [2.98, 5.7, 33.89], [-1.6, 3.0, 33.89], [1.14, 7.03, 31.69], [-0.68, 4.38, 31.67], [2.07, 4.35, 31.76], [1.25, 3.05, 29.52], [3.01, 5.77, 29.53], [-1.6, 3.01, 29.49], [1.23, 7.06, 27.2], [-0.47, 4.58, 27.65], [2.16, 4.53, 27.43]], "relaxed_positions_A": [[-1.83, 7.06, 6.58], [-3.66, 8.53, 7.02], [-1.83, 5.9, 6.94], [-5.5, 4.72, 7.33], [-3.67, 8.34, 9.42], [-5.5, 4.52, 9.84], [-3.67, 7.21, 9.88], [0.0, 6.07, 10.34], [-5.5, 4.2, 12.3], [-3.67, 5.76, 12.79], [-1.83, 8.45, 12.79], [-1.83, 7.32, 13.27], [-3.67, 5.45, 15.22], [-1.83, 7.01, 15.71], [-3.67, 9.7, 15.71], [-3.67, 3.19, 16.19], [-1.83, 6.7, 18.14], [-3.67, 8.26, 18.62], [-1.83, 5.57, 18.62], [-5.5, 4.44, 19.11], [-3.72, 7.92, 21.03], [-5.52, 4.01, 21.6], [-3.76, 6.79, 21.5], [0.05, 5.72, 21.89], [-5.46, 4.38, 25.0], [-3.51, 5.92, 24.4], [-1.78, 8.68, 24.37], [-1.77, 7.66, 23.7], [-5.5, 7.06, 6.58], [0.0, 3.15, 7.02], [-5.5, 5.9, 6.94], [1.84, 4.72, 7.33], [-0.0, 2.97, 9.42], [1.84, 4.52, 9.84], [0.0, 1.83, 9.88], [-3.67, 6.07, 10.34], [1.83, 4.2, 12.3], [0.0, 0.38, 12.79], [1.83, 3.07, 12.79], [-5.5, 7.32, 13.27], [0.0, 0.07, 15.22], [-5.5, 7.01, 15.71], [0.0, 4.32, 15.71], [-3.67, 8.57, 16.19], [-5.5, 6.7, 18.14], [0.0, 2.88, 18.62], [-5.5, 5.57, 18.62], [1.83, 4.44, 19.11], [-0.01, 2.56, 21.1], [1.85, 4.16, 21.54], [0.04, 1.44, 21.61], [-3.78, 5.67, 21.99], [1.77, 4.08, 23.93], [-0.09, 0.39, 24.61], [1.85, 3.0, 24.49], [-5.4, 7.27, 25.05], [-1.83, 1.68, 6.58], [-3.66, 3.15, 7.02], [1.84, 5.9, 6.94], [-1.83, 4.72, 7.33], [-3.67, 2.97, 9.42], [-1.83, 4.52, 9.84], [0.0, 7.21, 9.88], [0.0, 0.7, 10.34], [-1.83, 4.2, 12.3], [0.0, 5.76, 12.79], [-1.83, 3.07, 12.79], [-1.83, 1.94, 13.27], [0.0, 5.45, 15.22], [-1.83, 1.63, 15.71], [-3.67, 4.32, 15.71], [0.0, 3.19, 16.19], [1.83, 6.7, 18.14], [-3.67, 2.88, 18.62], [1.83, 5.57, 18.62], [-1.83, 4.44, 19.11], [0.06, 8.01, 21.02], [-1.82, 4.2, 21.52], [0.06, 6.86, 21.44], [0.07, 0.33, 22.13], [-1.82, 4.21, 23.99], [-0.04, 5.85, 24.33], [-1.87, 3.11, 24.51], [-1.91, 1.99, 25.03], [-2.59, 5.56, 46.99], [-4.28, 3.16, 46.99], [-5.27, 5.7, 47.1], [-2.51, 9.76, 44.9], [-4.36, 7.04, 44.9], [-1.6, 7.05, 44.94], [-2.51, 5.7, 42.68], [-0.68, 8.4, 42.68], [-5.26, 5.71, 42.68], [-2.51, 9.74, 40.46], [-4.35, 7.06, 40.46], [-1.6, 7.05, 40.46], [-2.51, 5.7, 38.25], [-0.68, 8.4, 38.24], [-5.26, 5.71, 38.24], [-2.51, 9.74, 36.03], [-4.35, 7.06, 36.03], [-1.6, 7.05, 36.03], [-2.51, 5.7, 33.81], [-0.68, 8.4, 33.81], [-5.26, 5.71, 33.81], [-2.51, 9.73, 31.57], [-4.34, 7.05, 31.59], [-1.6, 7.06, 31.6], [-2.6, 5.69, 29.36], [-0.7, 8.3, 29.33], [-5.28, 5.69, 29.25], [-2.39, 9.49, 27.09], [-4.58, 7.33, 27.11], [-1.68, 6.87, 27.11], [1.07, 2.87, 46.99], [-0.61, 0.47, 46.99], [-1.6, 3.02, 47.1], [1.16, 7.07, 44.9], [-0.69, 4.35, 44.9], [2.07, 4.36, 44.94], [1.15, 3.01, 42.68], [2.98, 5.71, 42.68], [-1.6, 3.02, 42.68], [1.15, 7.05, 40.46], [-0.68, 4.37, 40.46], [2.07, 4.36, 40.46], [1.15, 3.01, 38.25], [2.98, 5.71, 38.24], [-1.6, 3.02, 38.24], [1.15, 7.05, 36.03], [-0.68, 4.37, 36.03], [2.07, 4.36, 36.03], [1.15, 3.01, 33.81], [2.98, 5.71, 33.81], [-1.6, 3.02, 33.81], [1.15, 7.04, 31.61], [-0.69, 4.4, 31.59], [2.07, 4.36, 31.64], [1.23, 3.04, 29.44], [3.01, 5.76, 29.42], [-1.6, 3.02, 29.37], [1.2, 7.08, 27.12], [-0.48, 4.57, 27.56], [2.15, 4.54, 27.27]], "largest_force_eV_per_A": 0.055}, "notes_on_the_results": {"warnings": ["The joined cell has rearranged, moving an atom of N in CaCN₂ by 1.4 Å, and another search could end elsewhere."]}, "run_times": ["structure search with the learned potential PET-MAD and D3 (144 atoms): 329 s on 16 vCPUs (AMD EPYC).", "r²SCAN+rVV10 potentials and edges of a bulk crystal in our DFT code, 2 runs (3 to 4 atoms): 5 s each on 16 vCPUs (AMD EPYC).", "HSE06 band edges of a bulk crystal in our DFT code, 2 runs (3 to 4 atoms): 7 to 8 s each on 16 vCPUs (AMD EPYC, Intel Xeon).", "r²SCAN+rVV10 relaxation of a slab in our DFT code, 3 runs (60 to 144 atoms): 23 to 566 s each on 16 vCPUs (AMD EPYC).", "r²SCAN+rVV10 single point of a slab in our DFT code, 3 runs (60 to 144 atoms): 28 to 212 s each on 16 vCPUs (AMD EPYC, Intel Xeon)."]}